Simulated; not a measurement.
{"material": "R-3m RbHoS₂(10-14) on F-43m HfPdSn(110)", "family": "junctions of semiconductors and insulators", "design": {"substrate": "HfPdSn", "film": "RbHoS2", "fit": 1}, "method": "One abrupt interface between two stoichiometric slabs in vacuum, at 0 K, with the film strained to the substrate. Indices are on the axes of each space group's standard setting. Each crystal was relaxed beforehand in r²SCAN+rVV10 in VASP. The learned potential PET-MAD ranked its faces and endings, and with D3 chose the arrangement, and but for magnetic metals and some other magnets set the film's thinning and inner displacements and each slab's far face, which DFT holds as they are. r²SCAN+rVV10 in our DFT code (PAW, 480 eV, dipole correction) relaxed up to 6 Å on each side of the interface, and the same atoms of each slab alone, for up to three pairs of endings. The values are those of the pair with the highest work of separation less the cost of its two cuts, which is the potential's less what the bare slabs gain in DFT. Band edges are those of the unstrained bulk crystals in HSE06, plus any spin–orbit shift from r²SCAN in VASP, lined up by the atoms' potentials in each slab's middle, and followed to the interface along any field there.", "check_against_measurements": {"summary": "The valence offsets were compared with published measurements on 103 pairs, whatever face was measured, and the conduction offsets on 40, many of them derived from measured gaps. They were 0.91 and 0.93 eV off (root mean square). Half of the valence offsets were within 0.38 eV, but 19 missed by over 1 eV, and the worst by 3.9 eV. Sorted afterwards, those with a face that is said to be made neutral by a partly filled plane, or with a warning of a field, did no better than predicting no change, and those with a gap of over 6 eV were about 1.2 eV off. The work and the dipole are unchecked. About a fifth of the library was added after this comparison: most of its magnets, ordered alloys and semimetals, every crystal of over 24 atoms, and those with Pr, Nd or a noble gas.", "properties": {"valence offset": {"bar": "missed, with a mean error in a change of 0.92 eV, against a bar of 0.35 and 1.76 for predicting no change", "least_change_taken_as_resolved": "0.95 eV"}, "conduction offset": {"bar": "missed, with a mean error in a change of 0.70 eV, against a bar of 0.35 and 1.42 for predicting no change", "least_change_taken_as_resolved": "0.95 eV"}}}, "known_limit": "Where our DFT code holds a lanthanide's 4f shell in the core, it uses pslibrary's PAW files with an added f projector. That projector was set by agreement with VASP, so a repeat in VASP isn't wholly independent. Our DFT code often warns that a k-mesh, which is shifted off Γ, lacks the crystal's symmetry. For 107 bulk crystals with that warning, the HSE06 gaps were within 0.1 eV of VASP's. Its effect on the slabs is untested.", "warnings": ["The 4f electrons of Ho are held in the core, as for a trivalent atom, by pslibrary's PAW files with an added f projector that was set by agreement with VASP.", "Nothing tests how far the two crystals would react in time, or whether this interface could be grown. Other faces, endings or oxygen contents can give very different values."], "caution": "Some of these results are doubtful; see the notes after them.", "substrate": {"formula": "HfPdSn", "space_group": "F-43m", "lattice_lengths_A": [6.301, 6.301, 6.301], "face": "(110)", "cells_in_the_ending": 1, "outer_planes_before_relaxing": "HfPdSn, HfPdSn at 2.2 Å", "on_the_relaxed_bare_face": "each element's outermost atom lies at a depth of 0.0 Å for Sn, 0.3 Å for Pd and 0.3 Å for Hf", "hse06_gap_eV": 0.58, "r2scan_rvv10_gap_without_spin_orbit_coupling_eV": 0.48, "spin_orbit_coupling_included": true, "bare_ionisation_energy_eV": 4.67, "bare_electron_affinity_eV": 4.09}, "film": {"formula": "RbHoS2", "space_group": "R-3m", "lattice_lengths_A": [4.022, 4.022, 22.815], "face": "(10-14)", "cells_in_the_ending": 1, "outer_planes_before_relaxing": "RbHoS, S at 0.5 Å, RbHoS at 3.1 Å", "on_the_relaxed_bare_face": "each element's outermost atom lies at a depth of 0.0 Å for Rb, 0.1 Å for S and 0.5 Å for Ho", "note": "The lattice lengths are the unstrained crystal's, and the bare levels the strained film's.", "hse06_gap_eV": 3.16, "r2scan_rvv10_gap_without_spin_orbit_coupling_eV": 2.62, "spin_orbit_coupling_included": true, "bare_ionisation_energy_eV": 5.26, "bare_electron_affinity_eV": 2.11}, "fit": "3 cells of RbHoS₂(10-14) on 4 of HfPdSn(110), with [20-2-1] along [1-10], in 112.3 Å² and 204 atoms; the film is strained by +4.4% and +0.0% in the plane and −0.5% along its normal", "values": {"valence_offset_eV": -2.33, "conduction_offset_eV": 0.25, "work_of_separation_J_per_m2": 1.07, "shortest_distance_across_A": 2.45, "interface_dipole_eV": -1.74, "alignment": "straddling (type I), with the lower conduction edge in HfPdSn and the higher valence edge in HfPdSn"}, "standard_errors": {}, "definitions": {"valence_offset_eV": "The film's valence edge less the substrate's.", "conduction_offset_eV": "The film's conduction edge less the substrate's.", "work_of_separation_J_per_m2": "The energy to part the interface into two relaxed slabs, with the film still strained.", "shortest_distance_across_A": "The shortest distance between an atom of the substrate and one of the film.", "interface_dipole_eV": "How far joining raises the film's levels against the substrate's, from where a common vacuum level puts them."}, "search": ["the learned potential PET-MAD, with D3's dispersion, relaxed 32 placings, and has a work of separation of 1.10 J/m² for this one", "HfPdSn ends, before relaxing and in one cell of its face, in HfPdSn, HfPdSn at 2.2 Å", "RbHoS₂ ends, before relaxing and in one cell of its face, in RbHoS, S at 0.5 Å, RbHoS at 3.1 Å", "the potential has no spin, and was given Y in place of Ho"], "other_endings": [], "bonding": "shortest distance across 2.45 Å (S–Hf, the film's atom first); contacts within 1.17 times their covalent radii and 0.7 Å of both atoms' shortest: S–Hf 3.6 per nm² at 2.45–2.85 Å, S–Sn 0.9 per nm² at 2.71 Å, Ho–Pd 1.8 per nm² at 2.88–3.10 Å, Rb–Pd 2.7 per nm² at 3.02–4.02 Å, Ho–Sn 2.7 per nm² at 3.20–3.76 Å, Rb–Sn 1.8 per nm² at 3.60–3.65 Å", "structure": {"cell_A": [[8.911, 0.0, 0.0], [0.0, 12.602, 0.0], [0.0, 0.0, 56.0]], "symbols": "Hf Pd Sn Hf Pd Sn Hf Pd Sn Hf Pd Sn Hf Pd Sn Hf Pd Sn Hf Pd Sn Hf Pd Sn Hf Pd Sn Hf Pd Sn Hf Pd Sn Hf Pd Sn Hf Pd Sn Hf Pd Sn Hf Pd Sn Hf Pd Sn Hf Pd Sn Hf Pd Sn Hf Pd Sn Hf Pd Sn Hf Pd Sn Hf Pd Sn Hf Pd Sn Hf Pd Sn Hf Pd Sn Hf Pd Sn Hf Pd Sn Hf Pd Sn Hf Pd Sn Hf Pd Sn Hf Pd Sn Hf Pd Sn Hf Pd Sn Hf Pd Sn Hf Pd Sn Hf Pd Sn Hf Pd Sn Hf Pd Sn Hf Pd Sn Hf Pd Sn S Rb Ho S S Rb Ho S S Rb Ho S S Rb Ho S S Rb Ho S S Rb Ho S S Rb Ho S S Rb Ho S S Rb Ho S S Rb Ho S S Rb Ho S S Rb Ho S S Rb Ho S S Rb Ho S S Rb Ho S S Rb Ho S S Rb Ho S S Rb Ho S S Rb Ho S S Rb Ho S S Rb Ho S", "substrate_atoms": 120, "positions_from_the_learned_potential_A": [[2.23, 3.12, 7.79], [4.46, 1.55, 7.75], [2.23, 12.5, 7.47], [0.0, 0.0, 9.85], [2.23, 4.73, 9.93], [8.91, 3.16, 9.91], [2.23, 3.15, 12.13], [0.0, 1.58, 12.13], [2.23, 0.0, 12.13], [4.46, 0.0, 14.36], [2.23, 4.73, 14.36], [0.0, 3.15, 14.36], [2.23, 3.15, 16.59], [0.0, 1.58, 16.59], [2.23, 0.0, 16.59], [0.0, 0.0, 18.82], [2.23, 4.73, 18.82], [4.46, 3.15, 18.82], [2.23, 3.15, 21.04], [4.46, 1.58, 21.04], [2.23, 0.0, 21.04], [0.01, 12.57, 23.24], [2.22, 4.76, 23.26], [0.0, 3.17, 23.22], [2.23, 3.12, 25.43], [8.91, 1.55, 25.38], [2.23, 0.01, 25.51], [8.84, 0.13, 27.8], [2.24, 4.69, 27.53], [0.01, 3.11, 27.59], [2.23, 9.42, 7.79], [4.46, 7.85, 7.75], [2.23, 6.2, 7.47], [0.0, 6.3, 9.85], [2.23, 11.03, 9.93], [8.91, 9.46, 9.91], [2.23, 9.45, 12.13], [0.0, 7.88, 12.13], [2.23, 6.3, 12.13], [4.46, 6.3, 14.36], [2.23, 11.03, 14.36], [0.0, 9.45, 14.36], [2.23, 9.45, 16.59], [0.0, 7.88, 16.59], [2.23, 6.3, 16.59], [0.0, 6.3, 18.82], [2.23, 11.03, 18.82], [4.46, 9.45, 18.82], [2.23, 9.45, 21.04], [4.46, 7.88, 21.04], [2.23, 6.3, 21.04], [0.0, 6.34, 23.32], [2.23, 11.0, 23.28], [0.0, 9.43, 23.33], [2.26, 9.46, 25.59], [8.9, 7.91, 25.66], [2.23, 6.36, 25.5], [8.88, 6.04, 27.79], [2.26, 11.08, 27.66], [8.87, 9.64, 27.83], [6.69, 3.12, 7.79], [0.0, 1.55, 7.75], [6.69, 12.5, 7.47], [4.46, 0.0, 9.85], [6.68, 4.73, 9.93], [4.46, 3.16, 9.91], [6.68, 3.15, 12.13], [4.46, 1.58, 12.13], [6.68, 0.0, 12.13], [8.91, 0.0, 14.36], [6.68, 4.73, 14.36], [4.46, 3.15, 14.36], [6.68, 3.15, 16.59], [4.46, 1.58, 16.59], [6.68, 0.0, 16.59], [4.46, 0.0, 18.82], [6.68, 4.73, 18.82], [8.91, 3.15, 18.82], [6.68, 3.15, 21.04], [8.91, 1.58, 21.04], [6.68, 0.0, 21.04], [4.45, 12.58, 23.24], [6.69, 4.75, 23.25], [4.45, 3.17, 23.23], [6.68, 3.11, 25.4], [4.45, 1.55, 25.41], [6.67, 0.02, 25.45], [4.48, 0.13, 27.87], [6.66, 4.63, 27.52], [4.43, 3.09, 27.63], [6.69, 9.42, 7.79], [0.0, 7.85, 7.75], [6.69, 6.2, 7.47], [4.46, 6.3, 9.85], [6.68, 11.03, 9.93], [4.46, 9.46, 9.91], [6.68, 9.45, 12.13], [4.46, 7.88, 12.13], [6.68, 6.3, 12.13], [8.91, 6.3, 14.36], [6.68, 11.03, 14.36], [4.46, 9.45, 14.36], [6.68, 9.45, 16.59], [4.46, 7.88, 16.59], [6.68, 6.3, 16.59], [4.46, 6.3, 18.82], [6.68, 11.03, 18.82], [8.91, 9.45, 18.82], [6.68, 9.45, 21.04], [8.91, 7.88, 21.04], [6.68, 6.3, 21.04], [4.46, 6.31, 23.27], [6.68, 11.0, 23.25], [4.45, 9.44, 23.28], [6.65, 9.45, 25.54], [4.45, 7.87, 25.5], [6.67, 6.35, 25.49], [4.48, 6.14, 27.8], [6.61, 11.16, 27.63], [4.51, 9.34, 27.85], [2.9, 1.08, 48.49], [0.19, 3.18, 48.53], [4.58, 3.18, 48.07], [6.48, 1.08, 48.08], [4.69, 3.18, 45.45], [2.04, 1.08, 45.34], [6.58, 1.08, 45.34], [8.39, 3.18, 45.12], [6.5, 1.1, 42.57], [3.89, 3.17, 42.35], [8.35, 3.17, 42.34], [1.29, 1.04, 42.12], [8.31, 3.2, 39.62], [5.71, 1.07, 39.39], [1.26, 1.07, 39.39], [3.11, 3.14, 39.16], [1.22, 1.1, 36.66], [7.52, 3.17, 36.43], [3.07, 3.17, 36.43], [4.92, 1.04, 36.2], [3.03, 3.15, 33.64], [0.38, 1.1, 33.43], [4.87, 1.03, 33.43], [6.64, 3.16, 32.88], [4.79, 0.81, 30.44], [2.18, 11.39, 30.73], [6.57, 3.1, 30.11], [8.51, 0.84, 30.19], [2.9, 5.28, 48.49], [0.19, 7.38, 48.53], [4.58, 7.38, 48.07], [6.48, 5.28, 48.08], [4.69, 7.38, 45.45], [2.04, 5.28, 45.34], [6.58, 5.28, 45.34], [8.39, 7.38, 45.12], [6.5, 5.3, 42.57], [3.89, 7.37, 42.35], [8.35, 7.37, 42.34], [1.29, 5.24, 42.12], [8.31, 7.4, 39.62], [5.71, 5.27, 39.39], [1.26, 5.27, 39.39], [3.11, 7.34, 39.16], [1.22, 5.3, 36.66], [7.52, 7.37, 36.43], [3.07, 7.37, 36.43], [4.92, 5.24, 36.2], [3.01, 7.35, 33.67], [0.4, 5.26, 33.39], [4.82, 5.27, 33.41], [6.68, 7.31, 33.25], [4.75, 5.46, 30.45], [2.2, 3.1, 30.48], [6.53, 7.5, 30.58], [8.54, 5.66, 30.21], [2.9, 9.48, 48.49], [0.19, 11.58, 48.53], [4.58, 11.58, 48.07], [6.48, 9.48, 48.08], [4.69, 11.58, 45.45], [2.04, 9.48, 45.34], [6.58, 9.48, 45.34], [8.39, 11.58, 45.12], [6.5, 9.5, 42.57], [3.89, 11.57, 42.35], [8.35, 11.57, 42.34], [1.29, 9.44, 42.12], [8.31, 11.6, 39.62], [5.71, 9.47, 39.39], [1.26, 9.47, 39.39], [3.11, 11.54, 39.16], [1.22, 9.5, 36.66], [7.52, 11.57, 36.43], [3.07, 11.57, 36.43], [4.92, 9.44, 36.2], [3.02, 11.59, 33.72], [0.4, 9.43, 33.56], [4.87, 9.47, 33.56], [6.73, 11.6, 33.28], [4.8, 9.51, 30.97], [2.29, 7.61, 30.43], [6.68, 11.38, 30.54], [8.51, 9.34, 30.44]], "relaxed_positions_A": [[2.23, 3.12, 7.79], [4.46, 1.55, 7.75], [2.23, 12.5, 7.47], [0.0, 0.0, 9.85], [2.23, 4.73, 9.93], [8.91, 3.16, 9.91], [2.23, 3.15, 12.13], [0.0, 1.58, 12.13], [2.23, 0.0, 12.13], [4.46, 0.0, 14.36], [2.23, 4.73, 14.36], [0.0, 3.15, 14.36], [2.23, 3.15, 16.59], [0.0, 1.58, 16.59], [2.23, 0.0, 16.59], [0.0, 0.0, 18.82], [2.23, 4.73, 18.82], [4.46, 3.15, 18.82], [2.23, 3.15, 21.04], [4.46, 1.58, 21.04], [2.23, 0.0, 21.04], [0.01, 12.58, 23.25], [2.22, 4.75, 23.27], [0.0, 3.17, 23.24], [2.24, 3.14, 25.46], [8.91, 1.55, 25.4], [2.23, 0.03, 25.54], [8.79, 0.15, 27.81], [2.25, 4.74, 27.58], [0.01, 3.15, 27.56], [2.23, 9.42, 7.79], [4.46, 7.85, 7.75], [2.23, 6.2, 7.47], [0.0, 6.3, 9.85], [2.23, 11.03, 9.93], [8.91, 9.46, 9.91], [2.23, 9.45, 12.13], [0.0, 7.88, 12.13], [2.23, 6.3, 12.13], [4.46, 6.3, 14.36], [2.23, 11.03, 14.36], [0.0, 9.45, 14.36], [2.23, 9.45, 16.59], [0.0, 7.88, 16.59], [2.23, 6.3, 16.59], [0.0, 6.3, 18.82], [2.23, 11.03, 18.82], [4.46, 9.45, 18.82], [2.23, 9.45, 21.04], [4.46, 7.88, 21.04], [2.23, 6.3, 21.04], [0.0, 6.34, 23.32], [2.23, 11.01, 23.3], [0.01, 9.44, 23.33], [2.28, 9.48, 25.63], [8.91, 7.92, 25.64], [2.23, 6.37, 25.49], [8.9, 6.09, 27.76], [2.29, 11.09, 27.7], [8.85, 9.69, 27.77], [6.69, 3.12, 7.79], [0.0, 1.55, 7.75], [6.69, 12.5, 7.47], [4.46, 0.0, 9.85], [6.68, 4.73, 9.93], [4.46, 3.16, 9.91], [6.68, 3.15, 12.13], [4.46, 1.58, 12.13], [6.68, 0.0, 12.13], [8.91, 0.0, 14.36], [6.68, 4.73, 14.36], [4.46, 3.15, 14.36], [6.68, 3.15, 16.59], [4.46, 1.58, 16.59], [6.68, 0.0, 16.59], [4.46, 0.0, 18.82], [6.68, 4.73, 18.82], [8.91, 3.15, 18.82], [6.68, 3.15, 21.04], [8.91, 1.58, 21.04], [6.68, 0.0, 21.04], [4.45, 12.58, 23.26], [6.69, 4.75, 23.26], [4.45, 3.16, 23.24], [6.67, 3.13, 25.43], [4.45, 1.56, 25.43], [6.67, 0.03, 25.42], [4.54, 0.15, 27.88], [6.68, 4.68, 27.55], [4.46, 3.12, 27.65], [6.69, 9.42, 7.79], [0.0, 7.85, 7.75], [6.69, 6.2, 7.47], [4.46, 6.3, 9.85], [6.68, 11.03, 9.93], [4.46, 9.46, 9.91], [6.68, 9.45, 12.13], [4.46, 7.88, 12.13], [6.68, 6.3, 12.13], [8.91, 6.3, 14.36], [6.68, 11.03, 14.36], [4.46, 9.45, 14.36], [6.68, 9.45, 16.59], [4.46, 7.88, 16.59], [6.68, 6.3, 16.59], [4.46, 6.3, 18.82], [6.68, 11.03, 18.82], [8.91, 9.45, 18.82], [6.68, 9.45, 21.04], [8.91, 7.88, 21.04], [6.68, 6.3, 21.04], [4.45, 6.3, 23.27], [6.68, 11.0, 23.25], [4.45, 9.44, 23.28], [6.64, 9.49, 25.54], [4.46, 7.86, 25.51], [6.69, 6.37, 25.48], [4.5, 6.21, 27.75], [6.62, 11.21, 27.64], [4.55, 9.33, 27.87], [2.9, 1.07, 48.44], [0.19, 3.18, 48.47], [4.58, 3.17, 48.01], [6.48, 1.08, 48.02], [4.69, 3.18, 45.39], [2.04, 1.07, 45.28], [6.58, 1.07, 45.28], [8.39, 3.17, 45.07], [6.5, 1.09, 42.52], [3.89, 3.17, 42.29], [8.35, 3.16, 42.29], [1.29, 1.03, 42.06], [8.31, 3.19, 39.56], [5.71, 1.07, 39.33], [1.26, 1.06, 39.33], [3.11, 3.14, 39.1], [1.22, 1.09, 36.6], [7.52, 3.17, 36.38], [3.07, 3.16, 36.37], [4.92, 1.03, 36.15], [3.04, 3.14, 33.63], [0.38, 1.08, 33.4], [4.88, 1.01, 33.38], [6.62, 3.14, 32.88], [4.77, 0.79, 30.51], [2.17, 11.37, 30.7], [6.49, 2.95, 30.12], [8.5, 0.86, 30.22], [2.9, 5.27, 48.44], [0.19, 7.38, 48.47], [4.58, 7.37, 48.01], [6.48, 5.28, 48.02], [4.69, 7.38, 45.39], [2.04, 5.28, 45.28], [6.58, 5.27, 45.28], [8.39, 7.38, 45.07], [6.5, 5.29, 42.52], [3.89, 7.37, 42.29], [8.35, 7.36, 42.29], [1.29, 5.24, 42.06], [8.31, 7.39, 39.56], [5.71, 5.27, 39.33], [1.26, 5.26, 39.33], [3.11, 7.34, 39.1], [1.22, 5.29, 36.6], [7.52, 7.37, 36.38], [3.07, 7.36, 36.37], [4.92, 5.24, 36.15], [3.01, 7.34, 33.65], [0.39, 5.26, 33.31], [4.83, 5.25, 33.35], [6.64, 7.31, 33.22], [4.77, 5.39, 30.47], [2.22, 3.05, 30.47], [6.47, 7.52, 30.55], [8.45, 5.67, 30.13], [2.9, 9.47, 48.44], [0.19, 11.58, 48.47], [4.58, 11.58, 48.01], [6.48, 9.48, 48.02], [4.69, 11.58, 45.39], [2.04, 9.48, 45.28], [6.58, 9.47, 45.28], [8.39, 11.58, 45.07], [6.5, 9.49, 42.52], [3.89, 11.57, 42.29], [8.35, 11.56, 42.29], [1.29, 9.44, 42.06], [8.31, 11.59, 39.56], [5.71, 9.47, 39.33], [1.26, 9.46, 39.33], [3.11, 11.54, 39.1], [1.22, 9.49, 36.6], [7.52, 11.57, 36.38], [3.07, 11.56, 36.37], [4.92, 9.44, 36.15], [3.03, 11.58, 33.7], [0.39, 9.42, 33.51], [4.87, 9.46, 33.52], [6.71, 11.59, 33.27], [4.79, 9.55, 30.96], [2.3, 7.59, 30.4], [6.71, 11.36, 30.51], [8.49, 9.31, 30.43]], "largest_force_eV_per_A": 0.04}, "notes_on_the_results": {"warnings": ["Alone, the slab of HfPdSn has states deep in its gap, as a face that isn't fully reconstructed does. Its bare levels, the dipole and the work may therefore be far from a real surface's, and so may the line-up where the crystals hardly bond.", "In the slab of RbHoS₂, the elements' potentials have shifted from the bulk's by amounts that differ by 0.36 eV, and their mean places its edges."]}, "run_times": ["structure search with the learned potential PET-MAD and D3 (204 atoms): 272 s on 16 vCPUs (Intel Xeon).", "r²SCAN+rVV10 potentials and edges of a bulk crystal in our DFT code, 2 runs (3 to 4 atoms): 5 to 12 s each on 16 vCPUs (AMD EPYC, Intel Xeon).", "HSE06 band edges of a bulk crystal in our DFT code (3 atoms): 8 s on 16 vCPUs (AMD EPYC).", "HSE06 band edges of a bulk crystal in our DFT code (4 atoms): 28 s on 16 vCPUs (Intel Xeon).", "r²SCAN+rVV10 relaxation of a slab in our DFT code, 3 runs (84 to 204 atoms): 64 to 1,385 s each on 16 vCPUs (AMD EPYC).", "r²SCAN+rVV10 single point of a slab in our DFT code (204 atoms): 385 s on 60 vCPUs (Intel Xeon).", "r²SCAN+rVV10 single point of a slab in our DFT code, 2 runs (84 to 120 atoms): 50 to 171 s each on 16 vCPUs (AMD EPYC)."]}